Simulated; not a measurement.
{"material": "Pm-3m ScF₃(100) on Pm-3m SrTiO₃(100)", "family": "junctions of semiconductors and insulators", "design": {"substrate": "SrTiO3", "film": "ScF3", "fit": 1}, "method": "One abrupt interface between two stoichiometric slabs in vacuum, at 0 K, with the film strained to the substrate. Indices are on the axes of each space group's standard setting. Each crystal was relaxed beforehand in r²SCAN+rVV10 in VASP. The learned potential PET-MAD ranked its faces and endings, and with D3 chose the arrangement, and but for magnetic metals and some other magnets set the film's thinning and inner displacements and each slab's far face, which DFT holds as they are. r²SCAN+rVV10 in our DFT code (PAW, 480 eV, dipole correction) relaxed up to 6 Å on each side of the interface, and the same atoms of each slab alone, for up to three pairs of endings. The values are those of the pair with the highest work of separation less the cost of its two cuts, which is the potential's less what the bare slabs gain in DFT. Band edges are those of the unstrained bulk crystals in HSE06, plus any spin–orbit shift from r²SCAN in VASP, lined up by the atoms' potentials in each slab's middle, and followed to the interface along any field there.", "check_against_measurements": {"summary": "The valence offsets were compared with published measurements on 103 pairs, whatever face was measured, and the conduction offsets on 40, many of them derived from measured gaps. They were 0.91 and 0.93 eV off (root mean square). Half of the valence offsets were within 0.38 eV, but 19 missed by over 1 eV, and the worst by 3.9 eV. Sorted afterwards, those with a face that is said to be made neutral by a partly filled plane, or with a warning of a field, did no better than predicting no change, and those with a gap of over 6 eV were about 1.2 eV off. The work and the dipole are unchecked. About a fifth of the library was added after this comparison: most of its magnets, ordered alloys and semimetals, every crystal of over 24 atoms, and those with Pr, Nd or a noble gas.", "properties": {"valence offset": {"bar": "missed, with a mean error in a change of 0.92 eV, against a bar of 0.35 and 1.76 for predicting no change", "least_change_taken_as_resolved": "0.95 eV"}, "conduction offset": {"bar": "missed, with a mean error in a change of 0.70 eV, against a bar of 0.35 and 1.42 for predicting no change", "least_change_taken_as_resolved": "0.95 eV"}}}, "warnings": ["Nothing tests how far the two crystals would react in time, or whether this interface could be grown. Other faces, endings or oxygen contents can give very different values."], "caution": "Some of these results are doubtful; see the notes after them.", "substrate": {"formula": "SrTiO3", "space_group": "Pm-3m", "lattice_lengths_A": [3.902, 3.902, 3.902], "face": "(100)", "cells_in_the_ending": 1, "outer_planes_before_relaxing": "SrO, TiO₂ at 2.0 Å", "on_the_relaxed_bare_face": "each element's outermost atom lies at a depth of 0.0 Å for O, 0.2 Å for Sr and 1.9 Å for Ti", "hse06_gap_eV": 3.34, "r2scan_rvv10_gap_without_spin_orbit_coupling_eV": 2.27, "spin_orbit_coupling_included": true, "bare_ionisation_energy_eV": 4.59, "bare_electron_affinity_eV": 1.26}, "film": {"formula": "ScF3", "space_group": "Pm-3m", "lattice_lengths_A": [4.032, 4.032, 4.032], "face": "(100)", "cells_in_the_ending": 2, "outer_planes_before_relaxing": "F, Sc₂F₄ at 2.0 Å", "on_the_relaxed_bare_face": "each element's outermost atom lies at a depth of 0.0 Å for F and 1.2 Å for Sc", "note": "The lattice lengths are the unstrained crystal's, and the bare levels the strained film's.", "hse06_gap_eV": 8.79, "r2scan_rvv10_gap_without_spin_orbit_coupling_eV": 6.98, "spin_orbit_coupling_included": false, "bare_ionisation_energy_eV": 10.95, "bare_electron_affinity_eV": 2.16}, "fit": "2 cells of ScF₃(100) on 2 of SrTiO₃(100), with [01-1] along [011], in 30.5 Å² and 90 atoms; the film is strained by −3.2% and −3.2% in the plane and +0.5% along its normal", "values": {"valence_offset_eV": -3.43, "conduction_offset_eV": 2.02, "work_of_separation_J_per_m2": 1.6, "shortest_distance_across_A": 2.22, "interface_dipole_eV": 2.93, "alignment": "straddling (type I), with the lower conduction edge in SrTiO₃ and the higher valence edge in SrTiO₃"}, "standard_errors": {}, "definitions": {"valence_offset_eV": "The film's valence edge less the substrate's.", "conduction_offset_eV": "The film's conduction edge less the substrate's.", "work_of_separation_J_per_m2": "The energy to part the interface into two relaxed slabs, with the film still strained.", "shortest_distance_across_A": "The shortest distance between an atom of the substrate and one of the film.", "interface_dipole_eV": "How far joining raises the film's levels against the substrate's, from where a common vacuum level puts them."}, "search": ["the learned potential PET-MAD, with D3's dispersion, relaxed 32 placings of 2 pairs of endings, and has a work of separation of 1.64 J/m² for this one", "SrTiO₃ ends, before relaxing and in one cell of its face, in SrO, TiO₂ at 2.0 Å", "ScF₃(100) is made neutral by a partly filled outer plane, and ends, before relaxing and in 2 cells of its face, in F, Sc₂F₄ at 2.0 Å"], "other_endings": ["in the same DFT with SrTiO₃ ending in TiO₂, SrO at 2.0 Å, which ranks 0.43 J/m² behind: valence offset −3.05 eV, conduction offset +2.41 eV, dipole +0.76 eV and work of separation 1.16 J/m², with a bare ionisation energy of 7.15 eV for SrTiO₃ and F–Ti nearest across (its joined cell's furthest atom, of F, moved 2.39 Å; less sure, for a rearranged joined cell and a rearranged bare slab)"], "bonding": "shortest distance across 2.22 Å (Sc–O, the film's atom first); contacts within 1.17 times their covalent radii and 0.7 Å of both atoms' shortest: Sc–O 6.6 per nm² at 2.22 Å, F–Sr 16.4 per nm² at 2.40–2.66 Å", "structure": {"cell_A": [[3.902, 3.902, 0.0], [-3.902, 3.902, 0.0], [0.0, 0.0, 51.2]], "symbols": "Ti O O Sr O Ti O O Sr O Ti O O Sr O Ti O O Sr O Ti O O Sr O Ti O O Sr O Ti O O Sr O Ti O O Sr O Ti O O Sr O Ti O O Sr O F Sc F F Sc F F F F Sc F F Sc F F F F Sc F F Sc F F F F Sc F F Sc F F F F Sc F F Sc F F F", "substrate_atoms": 50, "positions_from_the_learned_potential_A": [[1.89, 1.9, 6.78], [0.05, 1.98, 6.69], [-1.91, 3.94, 6.69], [3.87, 3.89, 8.52], [-1.93, 5.86, 8.62], [1.91, 1.95, 10.59], [0.02, 1.95, 10.57], [-1.92, 3.9, 10.57], [0.0, 0.0, 12.51], [1.95, 1.95, 12.51], [1.95, 1.95, 14.46], [-0.0, 1.95, 14.46], [-1.95, 3.9, 14.46], [0.0, 0.0, 16.41], [1.95, 1.95, 16.41], [1.95, 1.95, 18.36], [-0.0, 1.95, 18.36], [-1.95, 3.9, 18.36], [3.9, 3.9, 20.28], [-1.95, 5.79, 20.29], [1.94, 1.95, 22.29], [0.0, 1.92, 22.25], [-1.92, 3.9, 22.34], [3.78, 3.9, 24.03], [1.95, 2.17, 24.2], [1.89, 5.81, 6.78], [0.05, 5.88, 6.69], [1.99, 3.94, 6.69], [-0.03, 3.89, 8.52], [-1.93, 1.96, 8.62], [1.91, 5.85, 10.59], [0.02, 5.85, 10.57], [1.98, 3.9, 10.57], [-0.0, 3.9, 12.51], [1.95, 5.85, 12.51], [1.95, 5.85, 14.46], [-0.0, 5.85, 14.46], [1.95, 3.9, 14.46], [-0.0, 3.9, 16.41], [1.95, 5.85, 16.41], [1.95, 5.85, 18.36], [-0.0, 5.85, 18.36], [1.95, 3.9, 18.36], [-0.01, 3.9, 20.28], [-1.95, 2.01, 20.29], [1.93, 5.86, 22.29], [0.0, 5.88, 22.24], [1.93, 3.9, 22.1], [0.1, 3.9, 24.02], [1.94, 5.64, 24.2], [-1.32, 5.94, 44.51], [-1.56, 5.81, 42.71], [2.72, 3.9, 42.48], [0.33, 2.27, 42.77], [-1.56, 1.92, 42.37], [-2.0, 3.8, 42.75], [0.42, 5.37, 42.43], [-1.64, 5.81, 40.49], [-1.49, 2.05, 40.46], [-1.58, 5.86, 38.46], [2.32, 3.91, 38.46], [0.37, 1.95, 38.46], [-1.58, 1.95, 38.46], [-1.58, 3.91, 38.46], [0.37, 5.86, 38.46], [-1.58, 5.86, 36.43], [-1.58, 1.95, 36.43], [-1.58, 5.86, 34.41], [2.32, 3.91, 34.41], [0.37, 1.95, 34.41], [-1.58, 1.95, 34.41], [-1.58, 3.91, 34.41], [0.37, 5.86, 34.41], [-1.58, 5.86, 32.38], [-1.58, 1.95, 32.38], [-1.58, 5.86, 30.36], [2.32, 3.91, 30.36], [0.37, 1.95, 30.36], [-1.58, 1.95, 30.36], [-1.58, 3.91, 30.36], [0.37, 5.86, 30.36], [-1.57, 6.08, 28.32], [-1.57, 1.73, 28.32], [-1.98, 5.69, 26.42], [2.29, 3.91, 26.23], [0.01, 2.35, 26.15], [-1.98, 2.12, 26.42], [-2.64, 3.9, 27.42], [0.01, 5.44, 26.16], [-1.94, 3.9, 25.31]], "relaxed_positions_A": [[1.89, 1.9, 6.78], [0.05, 1.98, 6.69], [-1.91, 3.94, 6.69], [3.87, 3.89, 8.52], [-1.93, 5.86, 8.62], [1.91, 1.95, 10.59], [0.02, 1.95, 10.57], [-1.92, 3.9, 10.57], [0.0, 0.0, 12.51], [1.95, 1.95, 12.51], [1.95, 1.95, 14.46], [0.0, 1.95, 14.46], [-1.95, 3.9, 14.46], [0.0, 0.0, 16.41], [1.95, 1.95, 16.41], [1.95, 1.95, 18.36], [0.0, 1.95, 18.36], [-1.95, 3.9, 18.36], [3.9, 3.9, 20.28], [-1.95, 5.8, 20.31], [1.94, 1.95, 22.28], [0.0, 1.92, 22.26], [-1.92, 3.9, 22.35], [3.78, 3.9, 24.03], [1.95, 2.17, 24.22], [1.89, 5.81, 6.78], [0.05, 5.88, 6.69], [1.99, 3.94, 6.69], [-0.03, 3.89, 8.52], [-1.93, 1.96, 8.62], [1.91, 5.85, 10.59], [0.02, 5.85, 10.57], [1.98, 3.9, 10.57], [0.0, 3.9, 12.51], [1.95, 5.85, 12.51], [1.95, 5.85, 14.46], [0.0, 5.85, 14.46], [1.95, 3.9, 14.46], [0.0, 3.9, 16.41], [1.95, 5.85, 16.41], [1.95, 5.85, 18.36], [0.0, 5.85, 18.36], [1.95, 3.9, 18.36], [-0.01, 3.9, 20.27], [-1.95, 2.01, 20.31], [1.94, 5.86, 22.28], [0.0, 5.88, 22.26], [1.93, 3.9, 22.12], [0.1, 3.9, 24.03], [1.95, 5.64, 24.22], [-1.31, 5.94, 44.49], [-1.55, 5.81, 42.68], [2.73, 3.9, 42.46], [0.34, 2.27, 42.75], [-1.56, 1.92, 42.35], [-1.99, 3.8, 42.72], [0.43, 5.37, 42.4], [-1.63, 5.81, 40.47], [-1.48, 2.04, 40.44], [-1.57, 5.86, 38.44], [2.33, 3.9, 38.44], [0.38, 1.95, 38.44], [-1.57, 1.95, 38.44], [-1.57, 3.9, 38.44], [0.38, 5.86, 38.44], [-1.57, 5.86, 36.41], [-1.57, 1.95, 36.41], [-1.57, 5.86, 34.39], [2.33, 3.9, 34.39], [0.38, 1.95, 34.39], [-1.57, 1.95, 34.39], [-1.57, 3.9, 34.39], [0.38, 5.86, 34.39], [-1.57, 5.86, 32.36], [-1.57, 1.95, 32.36], [-1.57, 5.86, 30.34], [2.33, 3.9, 30.34], [0.38, 1.95, 30.34], [-1.57, 1.95, 30.34], [-1.57, 3.9, 30.34], [0.38, 5.86, 30.34], [-1.56, 6.08, 28.31], [-1.56, 1.73, 28.31], [-1.98, 5.69, 26.4], [2.3, 3.9, 26.24], [0.01, 2.36, 26.16], [-1.98, 2.12, 26.4], [-2.63, 3.9, 27.42], [0.02, 5.44, 26.17], [-1.93, 3.9, 25.31]], "largest_force_eV_per_A": 0.038}, "notes_on_the_results": {"warnings": ["In the slab of ScF₃, the elements' potentials have shifted from the bulk's by amounts that differ by 0.71 eV, and their mean places its edges.", "ScF₃'s bare levels, and so the dipole, are those of its partly filled plane, and may be far from a real surface's. So may the line-up, where the crystals hardly bond.", "The joined cell has rearranged, moving an atom of F in ScF₃ by 2.2 Å, and another search could end elsewhere.", "Alone, the slab of ScF₃ has rearranged, moving an atom of F by 2.2 Å, much as in the joined cell. Its bare levels are that slab's, and the work is measured against it."]}, "run_times": ["structure search with the learned potential PET-MAD and D3 (90 atoms): 373 s on 16 vCPUs (AMD EPYC).", "r²SCAN+rVV10 potentials and edges of a bulk crystal in our DFT code, 2 runs (4 to 5 atoms): 4 to 6 s each on 16 vCPUs (AMD EPYC).", "HSE06 band edges of a bulk crystal in our DFT code, 2 runs (4 to 5 atoms): 5 s each on 16 vCPUs (AMD EPYC, Intel Xeon).", "r²SCAN+rVV10 relaxation of a slab in our DFT code, 5 runs (40 to 90 atoms): 40 to 238 s each on 16 vCPUs (AMD EPYC, Intel Xeon).", "r²SCAN+rVV10 single point of a slab in our DFT code, 5 runs (40 to 90 atoms): 20 to 75 s each on 16 vCPUs (AMD EPYC, Intel Xeon)."]}